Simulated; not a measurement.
{"formula": "Cu6NbWTe8", "space_group": "P-4m2", "property": "orbital make-up of the electronic states", "method": {"name": "r²SCAN+rVV10, with Löwdin's projections of the states", "program": "our DFT code", "known_error": "In our tests on 61 crystals, our DFT code and VASP agreed within 0.05 eV on a centre and 1 point on a share nine times in ten, but another choice of orbitals often changes a share by 10 to 60% of itself, and typically moves a centre by 0.1 eV, or by 0.3 for an early metal's d and 0.7 for a metal's p."}, "notes": ["Our DFT code projects the states on free atoms' orbitals, made orthogonal by Löwdin's method, and our own script averages over energy, so counts and shares are approximate.", "A shell's centre is the mean energy of the middle 80% of its filled states, over all its element's atoms, and its marks are the means around their 10% and 90% points. Its count includes its share of the bonds, so a formally empty shell has one too.", "Energies are from the Fermi level, and states are counted down to −12 eV, or −17 for Nb 4d, W 5d, Te 5s and Te 5p. A shell may have gaps between its marks, so its centre is a mean and needn't be a level. Weight in a distant band can pull a mark far out, and the centre too.", "Densities of states are of both spins, and are converged to about 5%, except beside narrow peaks and in dips. Those at the Fermi level are averaged over about 0.1 eV, so beside a steep edge they take in its tail.", "The rest of the states lies in shells that aren't named, such as most elements' outer s, or in no orbital, as between the atoms. Most metals' empty p shells aren't projected on, so their neighbours' counts and shares take in part of that weight.", "These states are calculated without spin–orbit coupling, which would split Te 5p and W 5d.", "The remaining notes are on the crystal's structure and ground state.", "The magnetic orders were compared without spin–orbit coupling, which is strong on W, and can change which is lowest.", "r²SCAN+rVV10 can give a metal moments that are too large, or that the real one lacks, and can choose the wrong order."], "caution": "The crystal's structure or ground state is in some doubt; see the notes after the results.", "values": {"filled_shells": {"Cu 3d": {"electrons_per_atom": 9.7, "centre_eV": -3.71, "lower_mark_eV": -4.8, "upper_mark_eV": -2.5}, "Nb 4d": {"electrons_per_atom": 4.4, "centre_eV": -3.62, "lower_mark_eV": null, "upper_mark_eV": -1.8}, "W 5d": {"electrons_per_atom": 5.2, "centre_eV": -3.66, "lower_mark_eV": -7.2, "upper_mark_eV": -1.2}, "Te 5s": {"electrons_per_atom": 1.8, "centre_eV": -12.49, "lower_mark_eV": -13.2, "upper_mark_eV": -8.0}, "Te 5p": {"electrons_per_atom": 4.4, "centre_eV": -4.14, "lower_mark_eV": -6.1, "upper_mark_eV": -1.8}}, "states_at_the_fermi_level_per_eV_per_atom": 0.32, "mean_states_per_eV_per_atom_in_ranges_from_the_fermi_level": {"−1.5 to 0 eV": 0.087, "−0.3 to 0 eV": 0.2, "0 to 0.3 eV": 0.71, "0 to 1.5 eV": 0.79}, "shares_at_the_fermi_level_percent": {"W 5d": 34, "Te 5p": 33, "Nb 4d": 13, "Cu 3d": 10, "Te 5s": 1, "the rest": 8}, "states_at_the_fermi_level_per_eV_per_atom_of_its_element": {"Cu 3d": 0.083, "Nb 4d": 0.69, "W 5d": 1.76, "Te 5s": 0.009, "Te 5p": 0.21}}, "structure": {"cell": {"a": 8.283, "c": 5.912}, "sites": [["Cu", "1a", 0, 0, 0], ["Cu", "1b", 0.5, 0.5, 0], ["Cu", "4i", 0.2492, 0.2492, 0.5], ["Nb", "1c", 0.5, 0.5, 0.5], ["W", "1d", 0, 0, 0.5], ["Te", "4j", 0.2572, 0, 0.2419], ["Te", "4k", 0.2384, 0.5, 0.2391]], "relaxed_in": "r²SCAN+rVV10", "starting_structure": "a guess, made by putting other elements into another crystal's structure, and relaxing or resizing it with learned potentials"}, "ground_state": {"method": "r²SCAN+rVV10", "program": "our DFT code", "energy_above_hull_meV_per_atom": 40, "magnetic_order": "ferromagnetic", "kind_of_order_is_decided_in_this_method": false}, "notes_on_the_results": {"notes": ["Part of Nb 4d lies far down, among the s bands, which pull its lower mark down to −7.7 eV, so that isn't given as a value.", "Within 1.5 eV of the Fermi level the density of states, per eV and atom and averaged over about 0.1 eV, is highest (1.13) at +0.50 eV. It stays above half of that from +0.12 to +1.23 eV. Unaveraged, it is under 0.002, as in a gap or a very light band, from about −1.08 to −0.38 eV.", "The remaining notes are on the crystal's structure and ground state.", "The magnetic order is undecided, since the lowest states are too close to rank with confidence.", "The ground state's Fermi level lies about 0.4 eV above a gap of about 0.7 eV, with 1 electron between them for every 16 atoms."]}, "run_times": {"this_property": ["Our DFT code, r²SCAN+rVV10 single point with density of states (16 atoms, 150 k-points, 704-point k-mesh for the density of states, spin-polarised): 3.2 min on 16 vCPUs (AMD EPYC)."]}}